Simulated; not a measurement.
{"material": "P6₃/mmc CuScO₂(10-10) on I4/mmm OsAl₂(001)", "family": "junctions of semiconductors and insulators", "design": {"substrate": "OsAl2", "film": "CuScO2", "fit": 1}, "method": "One abrupt interface between two stoichiometric slabs in vacuum, at 0 K, with the film strained to the substrate. Indices are on the axes of each space group's standard setting. Each crystal was relaxed beforehand in r²SCAN+rVV10 in VASP. The learned potential PET-MAD ranked its faces and endings, and with D3 chose the arrangement, and but for magnetic metals and some other magnets set the film's thinning and inner displacements and each slab's far face, which DFT holds as they are. r²SCAN+rVV10 in our DFT code (PAW, 480 eV, dipole correction) relaxed up to 6 Å on each side of the interface, and the same atoms of each slab alone, for up to three pairs of endings. The values are those of the pair with the highest work of separation less the cost of its two cuts, which is the potential's less what the bare slabs gain in DFT. Band edges are those of the unstrained bulk crystals in HSE06, plus any spin–orbit shift from r²SCAN in VASP, lined up by the atoms' potentials in each slab's middle, and followed to the interface along any field there.", "check_against_measurements": {"summary": "The valence offsets were compared with published measurements on 103 pairs, whatever face was measured, and the conduction offsets on 40, many of them derived from measured gaps. They were 0.91 and 0.93 eV off (root mean square). Half of the valence offsets were within 0.38 eV, but 19 missed by over 1 eV, and the worst by 3.9 eV. Sorted afterwards, those with a face that is said to be made neutral by a partly filled plane, or with a warning of a field, did no better than predicting no change, and those with a gap of over 6 eV were about 1.2 eV off. The work and the dipole are unchecked. About a fifth of the library was added after this comparison: most of its magnets, ordered alloys and semimetals, every crystal of over 24 atoms, and those with Pr, Nd or a noble gas.", "properties": {"valence offset": {"bar": "missed, with a mean error in a change of 0.92 eV, against a bar of 0.35 and 1.76 for predicting no change", "least_change_taken_as_resolved": "0.95 eV"}, "conduction offset": {"bar": "missed, with a mean error in a change of 0.70 eV, against a bar of 0.35 and 1.42 for predicting no change", "least_change_taken_as_resolved": "0.95 eV"}}}, "known_limit": "Our DFT code often warns that a k-mesh, which is shifted off Γ, lacks the crystal's symmetry. For 107 bulk crystals with that warning, the HSE06 gaps were within 0.1 eV of VASP's. Its effect on the slabs is untested.", "warnings": ["Nothing tests how far the two crystals would react in time, or whether this interface could be grown. Other faces, endings or oxygen contents can give very different values."], "caution": "Some of these results are doubtful; see the notes after them.", "substrate": {"formula": "OsAl2", "space_group": "I4/mmm", "lattice_lengths_A": [3.149, 3.149, 8.285], "face": "(001)", "cells_in_the_ending": 1, "outer_planes_before_relaxing": "Al, Os at 1.3 Å, Al at 2.7 Å", "on_the_relaxed_bare_face": "each element's outermost atom lies at a depth of 0.0 Å for Al and 1.3 Å for Os", "hse06_gap_eV": 1.03, "r2scan_rvv10_gap_without_spin_orbit_coupling_eV": 0.5, "spin_orbit_coupling_included": true, "bare_ionisation_energy_eV": 3.92, "bare_electron_affinity_eV": 2.89}, "film": {"formula": "CuScO2", "space_group": "P6_3/mmc", "lattice_lengths_A": [3.212, 3.212, 11.378], "face": "(10-10)", "cells_in_the_ending": 1, "outer_planes_before_relaxing": "CuO₂, Sc₂ at 0.9 Å, CuO₂ at 1.9 Å, CuO₂ at 2.8 Å", "on_the_relaxed_bare_face": "each element's outermost atom lies at a depth of 0.0 Å for O, 0.0 Å for Cu and 1.0 Å for Sc", "note": "The lattice lengths are the unstrained crystal's, and the bare levels the strained film's.", "hse06_gap_eV": 3.65, "r2scan_rvv10_gap_without_spin_orbit_coupling_eV": 2.55, "spin_orbit_coupling_included": true, "bare_ionisation_energy_eV": 5.99, "bare_electron_affinity_eV": 2.34}, "fit": "2 cells of CuScO₂(10-10) on 7 of OsAl₂(001), with [1-210] along [010], in 69.4 Å² and 238 atoms; the film is strained by −2.0% and −3.1% in the plane and +2.4% along its normal", "values": {"valence_offset_eV": -1.51, "conduction_offset_eV": 1.11, "work_of_separation_J_per_m2": 2.03, "shortest_distance_across_A": 1.8, "interface_dipole_eV": 0.56, "alignment": "straddling (type I), with the lower conduction edge in OsAl₂ and the higher valence edge in OsAl₂"}, "standard_errors": {}, "definitions": {"valence_offset_eV": "The film's valence edge less the substrate's.", "conduction_offset_eV": "The film's conduction edge less the substrate's.", "work_of_separation_J_per_m2": "The energy to part the interface into two relaxed slabs, with the film still strained.", "shortest_distance_across_A": "The shortest distance between an atom of the substrate and one of the film.", "interface_dipole_eV": "How far joining raises the film's levels against the substrate's, from where a common vacuum level puts them."}, "search": ["the learned potential PET-MAD, with D3's dispersion, relaxed 32 placings, and has a work of separation of 2.05 J/m² for this one", "OsAl₂ ends, before relaxing and in one cell of its face, in Al, Os at 1.3 Å, Al at 2.7 Å", "CuScO₂ ends, before relaxing and in one cell of its face, in CuO₂, Sc₂ at 0.9 Å, CuO₂ at 1.9 Å, CuO₂ at 2.8 Å"], "other_endings": [], "bonding": "shortest distance across 1.80 Å (O–Al, the film's atom first); contacts within 1.17 times their covalent radii and 0.7 Å of both atoms' shortest: O–Al 5.8 per nm² at 1.80–1.85 Å, Cu–Al 4.3 per nm² at 2.36–2.52 Å, Cu–Os 1.4 per nm² at 2.60 Å, Sc–Al 2.9 per nm² at 3.33 Å", "structure": {"cell_A": [[3.149, 0.0, 0.0], [0.0, 22.044, 0.0], [0.0, 0.0, 57.6]], "symbols": "Al Os Al Al Os Al Al Os Al Al Os Al Al Os Al Al Os Al Al Os Al Al Os Al Al Os Al Al Os Al Al Os Al Al Os Al Al Os Al Al Os Al Al Os Al Al Os Al Al Os Al Al Os Al Al Os Al Al Os Al Al Os Al Al Os Al Al Os Al Al Os Al Al Os Al Al Os Al Al Os Al Al Os Al Al Os Al Al Os Al Al Os Al Al Os Al Al Os Al Al Os Al Al Os Al Al Os Al Al Os Al Al Os Al Al Os Al Al Os Al Al Os Al Al Os Al Cu O O Sc Sc Cu O O Cu O O Sc Sc Cu O O Cu O O Sc Sc Cu O O Cu O O Sc Sc Cu O O Cu O O Sc Sc Cu O O Cu O O Sc Sc Cu O O Cu O O Sc Sc Cu O O Cu O O Sc Sc Cu O O Cu O O Sc Sc Cu O O Cu O O Sc Sc Cu O O Cu O O Sc Sc Cu O O Cu O O Sc Sc Cu O O Cu O O Sc Sc Cu O O Cu O O Sc Sc Cu O O", "substrate_atoms": 126, "positions_from_the_learned_potential_A": [[0.01, 0.0, 6.89], [1.58, 1.57, 8.2], [0.0, 0.0, 9.52], [1.58, 1.58, 11.0], [0.0, 0.0, 12.31], [1.57, 1.57, 13.65], [0.0, 0.0, 15.11], [1.57, 1.57, 16.45], [0.0, 0.0, 17.79], [1.57, 1.57, 19.26], [0.0, 0.0, 20.59], [1.57, 1.57, 21.93], [0.0, 0.0, 23.4], [1.57, 1.57, 24.74], [3.15, 22.04, 26.06], [1.57, 1.55, 27.56], [3.15, 21.98, 28.82], [1.57, 1.56, 30.18], [0.01, 3.15, 6.89], [1.58, 4.72, 8.2], [0.0, 3.15, 9.52], [1.58, 4.72, 11.0], [0.0, 3.15, 12.31], [1.57, 4.72, 13.65], [0.0, 3.15, 15.11], [1.57, 4.72, 16.45], [0.0, 3.15, 17.79], [1.57, 4.72, 19.26], [0.0, 3.15, 20.59], [1.57, 4.72, 21.93], [0.0, 3.15, 23.4], [1.57, 4.72, 24.74], [3.15, 3.16, 26.08], [1.57, 4.73, 27.63], [3.15, 3.13, 28.83], [1.58, 4.73, 30.37], [0.01, 6.3, 6.89], [1.58, 7.87, 8.2], [0.0, 6.3, 9.52], [1.58, 7.87, 11.0], [0.0, 6.3, 12.31], [1.57, 7.87, 13.65], [0.0, 6.3, 15.11], [1.57, 7.87, 16.45], [0.0, 6.3, 17.79], [1.57, 7.87, 19.26], [0.0, 6.3, 20.59], [1.57, 7.87, 21.93], [0.0, 6.3, 23.4], [1.57, 7.87, 24.74], [3.15, 6.29, 26.08], [1.57, 7.89, 27.56], [3.15, 6.33, 28.85], [1.57, 7.95, 30.19], [0.01, 9.45, 6.89], [1.58, 11.02, 8.2], [0.0, 9.45, 9.52], [1.58, 11.02, 11.0], [0.0, 9.45, 12.31], [1.57, 11.02, 13.65], [0.0, 9.45, 15.11], [1.57, 11.02, 16.45], [0.0, 9.45, 17.79], [1.57, 11.02, 19.26], [0.0, 9.45, 20.59], [1.57, 11.02, 21.93], [0.0, 9.45, 23.4], [1.57, 11.02, 24.74], [3.15, 9.45, 26.06], [1.57, 11.05, 27.55], [3.15, 9.51, 28.82], [1.57, 11.12, 30.22], [0.01, 12.6, 6.89], [1.58, 14.17, 8.2], [0.0, 12.6, 9.52], [1.58, 14.17, 11.0], [0.0, 12.6, 12.31], [1.57, 14.17, 13.65], [0.0, 12.6, 15.11], [1.57, 14.17, 16.45], [0.0, 12.6, 17.79], [1.57, 14.17, 19.26], [0.0, 12.6, 20.59], [1.57, 14.17, 21.93], [0.0, 12.6, 23.4], [1.57, 14.17, 24.74], [3.15, 12.59, 26.04], [1.57, 14.16, 27.49], [3.15, 12.65, 28.82], [1.58, 14.25, 30.13], [0.01, 15.75, 6.89], [1.58, 17.32, 8.2], [0.0, 15.75, 9.52], [1.58, 17.32, 11.0], [0.0, 15.75, 12.31], [1.57, 17.32, 13.65], [0.0, 15.75, 15.11], [1.57, 17.32, 16.45], [0.0, 15.75, 17.79], [1.57, 17.32, 19.26], [0.0, 15.75, 20.59], [1.57, 17.32, 21.93], [0.0, 15.75, 23.4], [1.57, 17.32, 24.74], [3.15, 15.74, 26.03], [1.57, 17.32, 27.48], [3.15, 15.74, 28.74], [1.57, 17.24, 30.11], [0.01, 18.9, 6.89], [1.58, 20.47, 8.2], [0.0, 18.9, 9.52], [1.58, 20.47, 11.0], [0.0, 18.89, 12.31], [1.57, 20.47, 13.65], [0.0, 18.89, 15.11], [1.57, 20.47, 16.45], [0.0, 18.89, 17.79], [1.57, 20.47, 19.26], [0.0, 18.89, 20.59], [1.57, 20.47, 21.93], [0.0, 18.89, 23.4], [1.57, 20.47, 24.74], [3.15, 18.91, 26.04], [1.57, 20.45, 27.56], [3.15, 18.83, 28.81], [1.57, 20.31, 30.25], [1.57, 15.7, 50.7], [1.56, 17.5, 50.7], [1.57, 13.89, 50.71], [3.13, 18.26, 49.74], [3.14, 13.14, 49.75], [1.57, 10.19, 48.74], [1.56, 8.41, 48.86], [1.57, 11.98, 48.85], [3.14, 15.7, 47.84], [3.14, 17.49, 47.86], [3.14, 13.92, 47.86], [1.56, 18.51, 46.95], [1.57, 12.89, 46.95], [3.14, 10.19, 46.01], [3.14, 8.42, 45.98], [3.14, 11.97, 45.98], [1.57, 15.7, 45.08], [1.56, 17.49, 45.09], [1.57, 13.92, 45.09], [3.14, 18.46, 44.12], [3.14, 12.95, 44.12], [1.57, 10.19, 43.17], [1.56, 8.41, 43.16], [1.57, 11.98, 43.16], [3.14, 15.7, 42.23], [3.14, 17.49, 42.24], [3.14, 13.92, 42.24], [1.56, 18.46, 41.28], [1.57, 12.95, 41.28], [3.14, 10.19, 40.32], [3.14, 8.41, 40.32], [3.14, 11.98, 40.31], [1.57, 15.7, 39.39], [1.56, 17.49, 39.39], [1.57, 13.92, 39.39], [3.14, 18.46, 38.43], [3.14, 12.95, 38.43], [1.57, 10.19, 37.47], [1.56, 8.41, 37.47], [1.57, 11.98, 37.47], [3.14, 15.7, 36.49], [3.14, 17.49, 36.49], [3.14, 13.91, 36.49], [1.56, 18.47, 35.58], [1.57, 12.94, 35.58], [3.14, 10.1, 34.57], [3.14, 8.29, 34.57], [3.14, 11.92, 34.6], [1.57, 15.75, 33.5], [1.56, 17.6, 33.51], [1.57, 13.9, 33.56], [3.14, 18.8, 32.75], [3.14, 12.81, 32.72], [1.57, 9.77, 32.49], [1.57, 7.98, 31.99], [1.57, 11.57, 32.01], [1.57, 4.68, 50.7], [1.56, 6.48, 50.7], [1.57, 2.87, 50.71], [3.13, 7.24, 49.74], [3.14, 2.12, 49.75], [1.57, 21.21, 48.74], [1.56, 19.43, 48.86], [1.57, 0.95, 48.85], [3.14, 4.68, 47.84], [3.14, 6.47, 47.86], [3.14, 2.9, 47.86], [1.56, 7.49, 46.95], [1.57, 1.87, 46.95], [3.14, 21.21, 46.01], [3.14, 19.44, 45.98], [3.14, 0.95, 45.98], [1.57, 4.68, 45.08], [1.56, 6.47, 45.09], [1.57, 2.9, 45.09], [3.14, 7.44, 44.12], [3.14, 1.93, 44.12], [1.57, 21.21, 43.17], [1.56, 19.43, 43.16], [1.57, 0.96, 43.16], [3.14, 4.68, 42.23], [3.14, 6.47, 42.24], [3.14, 2.9, 42.24], [1.56, 7.44, 41.28], [1.57, 1.93, 41.28], [3.14, 21.21, 40.32], [3.14, 19.43, 40.32], [3.14, 0.96, 40.31], [1.57, 4.68, 39.39], [1.56, 6.47, 39.39], [1.57, 2.9, 39.39], [3.14, 7.44, 38.43], [3.14, 1.93, 38.43], [1.57, 21.21, 37.47], [1.56, 19.43, 37.47], [1.57, 0.96, 37.47], [3.14, 4.68, 36.7], [3.14, 6.46, 36.61], [3.14, 2.91, 36.61], [1.56, 7.37, 35.65], [1.57, 1.99, 35.66], [3.14, 21.32, 34.72], [3.14, 19.51, 34.66], [3.14, 1.07, 34.59], [1.57, 4.67, 32.77], [1.56, 6.17, 33.99], [1.57, 3.17, 33.97], [3.14, 6.97, 32.94], [3.14, 2.32, 32.97], [0.0, 21.87, 31.45], [1.57, 20.0, 32.06], [1.57, 1.32, 31.98]], "relaxed_positions_A": [[0.01, 0.0, 6.89], [1.58, 1.57, 8.2], [0.0, 0.0, 9.52], [1.58, 1.58, 11.0], [0.0, 0.0, 12.31], [1.57, 1.57, 13.65], [0.0, 0.0, 15.11], [1.57, 1.57, 16.45], [0.0, 0.0, 17.79], [1.57, 1.57, 19.26], [0.0, 0.0, 20.59], [1.57, 1.57, 21.93], [0.0, 0.0, 23.4], [1.57, 1.57, 24.74], [3.15, 22.05, 26.1], [1.57, 1.55, 27.57], [3.15, 21.98, 28.86], [1.57, 1.6, 30.22], [0.01, 3.15, 6.89], [1.58, 4.72, 8.2], [0.0, 3.15, 9.52], [1.58, 4.72, 11.0], [0.0, 3.15, 12.31], [1.57, 4.72, 13.65], [0.0, 3.15, 15.11], [1.57, 4.72, 16.45], [0.0, 3.15, 17.79], [1.57, 4.72, 19.26], [0.0, 3.15, 20.59], [1.57, 4.72, 21.93], [0.0, 3.15, 23.4], [1.57, 4.72, 24.74], [3.15, 3.16, 26.11], [1.57, 4.73, 27.62], [3.15, 3.14, 28.85], [1.57, 4.71, 30.41], [0.01, 6.3, 6.89], [1.58, 7.87, 8.2], [0.0, 6.3, 9.52], [1.58, 7.87, 11.0], [0.0, 6.3, 12.31], [1.57, 7.87, 13.65], [0.0, 6.3, 15.11], [1.57, 7.87, 16.45], [0.0, 6.3, 17.79], [1.57, 7.87, 19.26], [0.0, 6.3, 20.59], [1.57, 7.87, 21.93], [0.0, 6.3, 23.4], [1.57, 7.87, 24.74], [3.15, 6.28, 26.1], [1.57, 7.88, 27.58], [3.15, 6.33, 28.87], [1.57, 7.91, 30.23], [0.01, 9.45, 6.89], [1.58, 11.02, 8.2], [0.0, 9.45, 9.52], [1.58, 11.02, 11.0], [0.0, 9.45, 12.31], [1.57, 11.02, 13.65], [0.0, 9.45, 15.11], [1.57, 11.02, 16.45], [0.0, 9.45, 17.79], [1.57, 11.02, 19.26], [0.0, 9.45, 20.59], [1.57, 11.02, 21.93], [0.0, 9.45, 23.4], [1.57, 11.02, 24.74], [3.15, 9.44, 26.09], [1.57, 11.04, 27.57], [3.15, 9.51, 28.86], [1.57, 11.12, 30.26], [0.01, 12.6, 6.89], [1.58, 14.17, 8.2], [0.0, 12.6, 9.52], [1.58, 14.17, 11.0], [0.0, 12.6, 12.31], [1.57, 14.17, 13.65], [0.0, 12.6, 15.11], [1.57, 14.17, 16.45], [0.0, 12.6, 17.79], [1.57, 14.17, 19.26], [0.0, 12.6, 20.59], [1.57, 14.17, 21.93], [0.0, 12.6, 23.4], [1.57, 14.17, 24.74], [3.15, 12.57, 26.07], [1.57, 14.15, 27.5], [3.15, 12.65, 28.84], [1.57, 14.26, 30.17], [0.01, 15.75, 6.89], [1.58, 17.32, 8.2], [0.0, 15.75, 9.52], [1.58, 17.32, 11.0], [0.0, 15.75, 12.31], [1.57, 17.32, 13.65], [0.0, 15.75, 15.11], [1.57, 17.32, 16.45], [0.0, 15.75, 17.79], [1.57, 17.32, 19.26], [0.0, 15.75, 20.59], [1.57, 17.32, 21.93], [0.0, 15.75, 23.4], [1.57, 17.32, 24.74], [3.15, 15.74, 26.06], [1.57, 17.34, 27.48], [3.15, 15.74, 28.72], [1.57, 17.22, 30.12], [0.01, 18.9, 6.89], [1.58, 20.47, 8.2], [0.0, 18.9, 9.52], [1.58, 20.47, 11.0], [0.0, 18.89, 12.31], [1.57, 20.47, 13.65], [0.0, 18.89, 15.11], [1.57, 20.47, 16.45], [0.0, 18.89, 17.79], [1.57, 20.47, 19.26], [0.0, 18.89, 20.59], [1.57, 20.47, 21.93], [0.0, 18.89, 23.4], [1.57, 20.47, 24.74], [3.15, 18.93, 26.07], [1.57, 20.46, 27.58], [3.15, 18.81, 28.84], [1.57, 20.36, 30.3], [1.57, 15.69, 50.74], [1.56, 17.5, 50.74], [1.57, 13.88, 50.75], [3.14, 18.26, 49.79], [3.15, 13.13, 49.79], [1.57, 10.19, 48.78], [1.57, 8.4, 48.9], [1.57, 11.97, 48.89], [3.14, 15.7, 47.88], [3.14, 17.48, 47.9], [3.15, 13.91, 47.9], [1.57, 18.51, 46.99], [1.57, 12.89, 46.99], [3.14, 10.19, 46.05], [3.14, 8.41, 46.02], [3.15, 11.96, 46.02], [1.57, 15.7, 45.12], [1.57, 17.48, 45.13], [1.57, 13.91, 45.13], [3.14, 18.45, 44.16], [3.15, 12.94, 44.16], [1.57, 10.19, 43.21], [1.57, 8.4, 43.2], [1.57, 11.97, 43.2], [3.14, 15.7, 42.27], [3.14, 17.48, 42.28], [3.15, 13.91, 42.28], [1.57, 18.45, 41.32], [1.57, 12.94, 41.32], [3.14, 10.19, 40.36], [3.14, 8.4, 40.36], [3.15, 11.97, 40.35], [1.57, 15.7, 39.43], [1.57, 17.48, 39.43], [1.57, 13.91, 39.43], [3.14, 18.45, 38.47], [3.15, 12.94, 38.47], [1.57, 10.19, 37.51], [1.57, 8.4, 37.51], [1.57, 11.97, 37.51], [3.14, 15.69, 36.53], [3.14, 17.48, 36.54], [3.15, 13.9, 36.54], [1.57, 18.45, 35.61], [1.57, 12.93, 35.59], [3.14, 10.09, 34.62], [3.14, 8.29, 34.62], [3.15, 11.92, 34.63], [1.57, 15.76, 33.58], [1.57, 17.6, 33.57], [1.57, 13.91, 33.65], [3.14, 18.82, 32.81], [3.15, 12.83, 32.73], [1.57, 9.77, 32.55], [1.57, 7.98, 32.02], [1.57, 11.57, 32.06], [1.57, 4.67, 50.74], [1.56, 6.48, 50.74], [1.57, 2.86, 50.75], [3.14, 7.24, 49.79], [3.15, 2.11, 49.79], [1.57, 21.21, 48.78], [1.57, 19.42, 48.9], [1.57, 0.95, 48.89], [3.14, 4.68, 47.88], [3.14, 6.46, 47.9], [3.15, 2.89, 47.9], [1.57, 7.49, 46.99], [1.57, 1.87, 46.99], [3.14, 21.21, 46.05], [3.14, 19.43, 46.02], [3.15, 0.94, 46.02], [1.57, 4.68, 45.12], [1.57, 6.46, 45.13], [1.57, 2.89, 45.13], [3.14, 7.43, 44.16], [3.15, 1.92, 44.16], [1.57, 21.21, 43.21], [1.57, 19.42, 43.2], [1.57, 0.95, 43.2], [3.14, 4.68, 42.27], [3.14, 6.46, 42.28], [3.15, 2.89, 42.28], [1.57, 7.43, 41.32], [1.57, 1.92, 41.32], [3.14, 21.21, 40.36], [3.14, 19.42, 40.36], [3.15, 0.95, 40.35], [1.57, 4.68, 39.43], [1.57, 6.46, 39.43], [1.57, 2.89, 39.43], [3.14, 7.43, 38.47], [3.15, 1.92, 38.47], [1.57, 21.21, 37.51], [1.57, 19.42, 37.51], [1.57, 0.95, 37.51], [3.14, 4.68, 36.8], [3.14, 6.45, 36.66], [3.15, 2.92, 36.67], [1.57, 7.35, 35.67], [1.57, 2.01, 35.68], [3.14, 21.34, 34.75], [3.14, 19.53, 34.73], [3.15, 1.08, 34.64], [1.57, 4.67, 32.77], [1.57, 6.16, 34.04], [1.57, 3.2, 34.04], [3.14, 6.93, 32.96], [3.15, 2.37, 32.99], [0.0, 21.95, 31.46], [1.57, 19.95, 32.08], [1.57, 1.34, 32.02]], "largest_force_eV_per_A": 0.021}, "notes_on_the_results": {"warnings": ["The slab of OsAl₂ carries a field, by which its levels are put 0.25 eV higher at the interface than in its middle. The values are less sure for that.", "Alone, the slab of OsAl₂ has states deep in its gap, as a face that isn't fully reconstructed does. Its bare levels, the dipole and the work may therefore be far from a real surface's, and so may the line-up where the crystals hardly bond.", "In the slab of CuScO₂, the elements' potentials have shifted from the bulk's by amounts that differ by 0.37 eV, and their mean places its edges.", "The joined cell has next to no gap in r²SCAN, so the offsets depend on how the states there are filled.", "The joined cell has rearranged, moving an atom of Cu in CuScO₂ by 1.8 Å, and another search could end elsewhere.", "The crystals have begun to react or mix, and the values include that. These atoms have lost at least half of their shortest bonds to their own crystal, and are bonded to the other: 1 O of CuScO₂ (from Cu to Al)."]}, "run_times": ["structure search with the learned potential PET-MAD and D3 (238 atoms): 479 s on 16 vCPUs (AMD EPYC).", "r²SCAN+rVV10 potentials and edges of a bulk crystal in our DFT code, 2 runs (3 to 8 atoms): 3 to 4 s each on 16 vCPUs (AMD EPYC).", "HSE06 band edges of a bulk crystal in our DFT code, 2 runs (3 to 8 atoms): 5 to 6 s each on 16 vCPUs (AMD EPYC).", "r²SCAN+rVV10 relaxation of a slab in our DFT code (238 atoms): 2,204 s on 60 vCPUs (Intel Xeon).", "r²SCAN+rVV10 single point of a slab in our DFT code (238 atoms): 725 s on 60 vCPUs (Intel Xeon).", "r²SCAN+rVV10 relaxation of a slab in our DFT code, 2 runs (112 to 126 atoms): 176 to 390 s each on 16 vCPUs (Intel Xeon).", "r²SCAN+rVV10 single point of a slab in our DFT code, 2 runs (112 to 126 atoms): 134 to 202 s each on 16 vCPUs (Intel Xeon)."]}